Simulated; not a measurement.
{"formula": "CaAg4As2", "space_group": "R-3m", "property": "Bader charges", "method": {"name": "r²SCAN, with Bader's analysis of the density", "program": "our DFT code", "known_error": "In our tests on over 100 crystals, our DFT code's and VASP's mean charges of an element differed by 0.01 e in the median, and by about 0.3 e at most, in perchlorates, where our DFT code's match a calculation with all the electrons."}, "notes": ["Sites are numbered by element in the order of the structure's list, and are given only where an element's atoms differ by 0.05 e or more.", "A Bader charge is not an oxidation state: in a salt it's usually smaller, and in an alloy it also counts how the atoms share the space.", "Our own script averages the atoms' charges, and gives any maximum of the density on a bond between two like atoms of a non-metal or metalloid to those atoms.", "Electrons between the atoms, as in an electride, count as an atom's unless the density has a maximum there."], "structure": {"cell": {"a": 4.542, "c": 23.365}, "sites": [["Ca", "3a", 0, 0, 0], ["Ag", "6c", 0, 0, 0.1456], ["Ag", "6c", 0, 0, 0.4275], ["As", "6c", 0, 0, 0.2613]], "relaxed_in": "r²SCAN", "starting_structure": "a guess, made by putting other elements into another crystal's structure, and relaxing or resizing it with learned potentials"}, "values": {"mean_charges_e": {"Ca": 1.45, "Ag": 0.05, "As": -0.82}, "charges_of_unlike_sites_e": {"Ag1": 0.1, "Ag2": -0.01}, "mean_basin_volumes_Å3": {"Ca": 14.1, "Ag": 18.6, "As": 25.3}}, "ground_state": {"method": "r²SCAN", "program": "our DFT code", "energy_above_hull_meV_per_atom": 36, "magnetic_order": "none"}, "run_times": {"this_property": ["Our DFT code, r²SCAN single point with Bader charges (7 atoms, 784 k-points): 18 s on 4 vCPUs (AMD EPYC)."]}}